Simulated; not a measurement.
{"formula": "TlSr2ScO5", "space_group": "Ima2", "property": "effective masses", "method": {"name": "r²SCAN without spin–orbit coupling or phonons, as the bare bands' conductivity masses, averaged over each edge's carriers at 300 K", "program": "The DFT code and BoltzTraP2 26.3.1"}, "notes": ["A carrier's mass is the harmonic mean over directions.", "The distance to the next band is the least at one k-point, among the states within 0.1 eV of the edge.", "Spin–orbit coupling on its heavy atoms can change the masses markedly.", "Values are capped at 50 mₑ. A heavier mass is only rough, and the interpolation's noise can make it far too light.", "Coordinates of k are in the reciprocal axes of the conventional cell.", "The remaining notes are on the crystal's structure and ground state.", "The gap in r²SCAN is typically 20 to 30% too narrow, by our tests."], "caution": "Some of these results are doubtful; see the notes after them.", "structure": {"cell": {"a": 16.389, "b": 5.889, "c": 5.741}, "sites": [["Tl", "4b", 0.25, 0.0455, 0], ["Sr", "8c", 0.1045, 0.5157, 0.0292], ["Sc", "4a", 0, 0, 0.0363], ["O", "4b", 0.25, 0.0906, 0.6088], ["O", "8c", 0.0107, 0.2468, 0.7853], ["O", "8c", 0.1306, 0.5618, 0.5634]], "relaxed_in": "r²SCAN", "starting_structure": "a guess, made by putting other elements into another crystal's structure, and relaxing or resizing it with learned potentials"}, "values": {"electron_mass_mₑ": 0.55, "electron_masses_by_direction_mₑ": {"along a": 0.35, "along c": 0.75, "along b": 0.8}, "electron_density_of_states_mass_mₑ": 0.57, "effective_density_of_conduction_states_at_300_K_per_cm3": 1.1e+19, "conduction_bottom_at": "Γ", "distance_to_the_next_conduction_band_eV": 1.73, "hole_mass_mₑ": 1.3, "hole_masses_by_direction_mₑ": {"along c": 0.68, "along b": 1.2, "along a": "over 50"}, "hole_density_of_states_mass_mₑ": 3.0, "effective_density_of_valence_states_at_300_K_per_cm3": 1.3e+20, "valence_top_at": "zone-boundary point k = (1, 0, 0)", "distance_to_the_next_valence_band_eV": 0.0}, "ground_state": {"method": "r²SCAN", "program": "dft", "energy_above_hull_meV_per_atom": 0, "magnetic_order": "none"}, "notes_on_the_results": {"notes": ["Holes, whose edge lies at the zone-boundary point k = (1, 0, 0): 0.68 mₑ along c, 1.22 along b and 240 along a, with a harmonic mean of 1.30. Their density-of-states mass, with all bands and valleys, is 3.02 mₑ. At the edge's own wavevector, the next band lies 0.03 eV lower. Among the states within 0.1 eV of the edge, that vertical distance falls to zero.", "HSE06 puts the valence top at Γ, so the holes' masses may differ from these.", "The gap of these bands, 1.38 eV, is well under HSE06's with spin–orbit coupling, 2.41, so their edges may be other states than the real ones, or have other shapes."], "on_the_method": {"known_error": "These bands' gap is far from HSE06's, which our tests don't cover, and a light band's mass can then be off by a factor of two or more."}}, "run_times": {"this_property": ["r²SCAN single point with band energies (18 atoms, 32 k-points, bands at 40 k-points): 27 s on 4 vCPUs (AMD EPYC).", "r²SCAN single point with band energies, 5 runs (18 atoms, 32 k-points): from 21 s (bands at 129 k-points) to 52 s (bands at 320 k-points) on 16 vCPUs (AMD EPYC), summing to 2.8 min.", "BoltzTraP2, band interpolation and Boltzmann transport (18 atoms, 4 bands, 546 irreducible k-points): 12 s on 4 vCPUs (Intel Xeon).", "Together these used 47 vCPU-minutes."]}}